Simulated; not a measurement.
{"material": "P-4m2 Ga₂AsP(100) [zincblende (110)] on I4/mcm AgAuF₄(110)", "family": "junctions of semiconductors and insulators", "design": {"substrate": "AgAuF4", "film": "Ga2AsP", "fit": 1}, "method": "One abrupt interface between two stoichiometric slabs in vacuum, at 0 K, with the film strained to the substrate. Indices are on the axes of each space group's standard setting. Each crystal was relaxed beforehand in r²SCAN+rVV10 in VASP. The learned potential PET-MAD ranked its faces and endings, and with D3 chose the arrangement, and but for magnetic metals and some other magnets set the film's thinning and inner displacements and each slab's far face, which DFT holds as they are. r²SCAN+rVV10 in our DFT code (PAW, 480 eV, dipole correction) relaxed up to 6 Å on each side of the interface, and the same atoms of each slab alone, for up to three pairs of endings. The values are those of the pair with the highest work of separation less the cost of its two cuts, which is the potential's less what the bare slabs gain in DFT. Band edges are those of the unstrained bulk crystals in HSE06, plus any spin–orbit shift from r²SCAN in VASP, lined up by the atoms' potentials in each slab's middle, and followed to the interface along any field there.", "check_against_measurements": {"summary": "The valence offsets were compared with published measurements on 103 pairs, whatever face was measured, and the conduction offsets on 40, many of them derived from measured gaps. They were 0.91 and 0.93 eV off (root mean square). Half of the valence offsets were within 0.38 eV, but 19 missed by over 1 eV, and the worst by 3.9 eV. Sorted afterwards, those with a face that is said to be made neutral by a partly filled plane, or with a warning of a field, did no better than predicting no change, and those with a gap of over 6 eV were about 1.2 eV off. The work and the dipole are unchecked. About a fifth of the library was added after this comparison: most of its magnets, ordered alloys and semimetals, every crystal of over 24 atoms, and those with Pr, Nd or a noble gas.", "properties": {"valence offset": {"bar": "missed, with a mean error in a change of 0.92 eV, against a bar of 0.35 and 1.76 for predicting no change", "least_change_taken_as_resolved": "0.95 eV"}, "conduction offset": {"bar": "missed, with a mean error in a change of 0.70 eV, against a bar of 0.35 and 1.42 for predicting no change", "least_change_taken_as_resolved": "0.95 eV"}}}, "known_limit": "Our DFT code often warns that a k-mesh, which is shifted off Γ, lacks the crystal's symmetry. For 107 bulk crystals with that warning, the HSE06 gaps were within 0.1 eV of VASP's. Its effect on the slabs is untested.", "warnings": ["Under this face, Ga₂AsP's ordered cell has planes with unlike shares of As and P, where a random alloy's are alike. So its bare levels and the values belong to this ordering and ending, and needn't be the alloy's.", "Ga₂AsP is a small ordered cell, which stands for a crystal whose mixed atoms are usually disordered. Its gap and band edges may differ from a random one's by a few tenths of an eV.", "Nothing tests how far the two crystals would react in time, or whether this interface could be grown. Other faces, endings or oxygen contents can give very different values."], "caution": "Some of these results are doubtful; see the notes after them.", "substrate": {"formula": "AgAuF4", "space_group": "I4/mcm", "lattice_lengths_A": [5.623, 5.623, 10.803], "face": "(110)", "cells_in_the_ending": 1, "outer_planes_before_relaxing": "Ag, F₂ at 0.6 Å, Au₂F₄ at 2.0 Å (the cut goes through a plane of Ag₂, and leaves it partly filled, with Ag)", "on_the_relaxed_bare_face": "each element's outermost atom lies at a depth of 0.0 Å for Ag, 0.2 Å for F and 1.6 Å for Au", "hse06_gap_eV": 2.3, "r2scan_rvv10_gap_without_spin_orbit_coupling_eV": 1.03, "spin_orbit_coupling_included": true, "bare_ionisation_energy_eV": 6.84, "bare_electron_affinity_eV": 4.54}, "film": {"formula": "Ga2AsP", "space_group": "P-4m2", "lattice_lengths_A": [3.912, 3.912, 5.561], "face": "(100)", "cells_in_the_ending": 1, "outer_planes_before_relaxing": "GaP, GaAs at 2.0 Å", "on_the_relaxed_bare_face": "each element's outermost atom lies at a depth of 0.0 Å for P, 0.5 Å for Ga and 2.1 Å for As", "note": "The lattice lengths are the unstrained crystal's, and the bare levels the strained film's.", "hse06_gap_eV": 1.76, "r2scan_rvv10_gap_without_spin_orbit_coupling_eV": 1.45, "spin_orbit_coupling_included": true, "bare_ionisation_energy_eV": 5.37, "bare_electron_affinity_eV": 3.61}, "fit": "2 cells of Ga₂AsP(100) on 1 of AgAuF₄(110), with [011] along [1-11], in 43.0 Å² and 120 atoms; the film is strained by +1.6% and −2.9% in the plane and +0.9% along its normal", "values": {"valence_offset_eV": 1.7, "conduction_offset_eV": 1.16, "work_of_separation_J_per_m2": 0.87, "shortest_distance_across_A": 2.04, "interface_dipole_eV": 0.23, "alignment": "staggered (type II), with the lower conduction edge in AgAuF₄ and the higher valence edge in Ga₂AsP"}, "standard_errors": {"valence_offset_eV": 0.2, "conduction_offset_eV": 0.2, "interface_dipole_eV": 0.2}, "definitions": {"valence_offset_eV": "The film's valence edge less the substrate's.", "conduction_offset_eV": "The film's conduction edge less the substrate's.", "work_of_separation_J_per_m2": "The energy to part the interface into two relaxed slabs, with the film still strained.", "shortest_distance_across_A": "The shortest distance between an atom of the substrate and one of the film.", "interface_dipole_eV": "How far joining raises the film's levels against the substrate's, from where a common vacuum level puts them.", "standard_errors": "Rough allowances for tied endings, a field in a slab, charge in r²SCAN's bands or a semimetal's gap on the k-mesh. They aren't statistical, and leave out the method's own error."}, "search": ["the learned potential PET-MAD, with D3's dispersion, relaxed 32 placings of 2 pairs of endings, and has a work of separation of 0.95 J/m² for this one", "AgAuF₄ ends, before relaxing and in one cell of its face, in Ag, F₂ at 0.6 Å, Au₂F₄ at 2.0 Å (the cut goes through a plane of Ag₂, and leaves it partly filled, with Ag)", "Ga₂AsP ends, before relaxing and in one cell of its face, in GaP, GaAs at 2.0 Å", "Ga₂AsP's indices are on its ordered cell's axes, and its (100) is the (110) face of its parent zincblende"], "other_endings": ["in the same DFT with Ga₂AsP ending in GaAs, GaP at 2.0 Å, which ranks 0.13 J/m² behind: valence offset +1.65 eV, conduction offset +1.11 eV, dipole +0.16 eV and work of separation 0.75 J/m², with a bare ionisation energy of 5.35 eV for Ga₂AsP and Ga–F nearest across (its joined cell's furthest atom, of Ga, moved 0.59 Å)"], "bonding": "shortest distance across 2.04 Å (Ga–F, the film's atom first); contacts within 1.17 times their covalent radii and 0.7 Å of both atoms' shortest: Ga–F 2.3 per nm² at 2.04 Å, P–Ag 2.3 per nm² at 2.37 Å", "structure": {"cell_A": [[6.707, 0.0, 0.0], [-1.993, 6.404, 0.0], [0.0, 0.0, 60.48]], "symbols": "Ag F F Au Au F F F F F F Ag Ag F F Au Au F F F F F F Ag Ag F F Au Au F F F F F F Ag Ag F F Au Au F F F F F F Ag Ag F F Au Au F F F F F F Ag Ag F F Au Au F F F F F F Ag Ga As Ga P Ga As Ga P Ga As Ga P Ga As Ga P Ga As Ga P Ga As Ga P Ga As Ga P Ga As Ga P Ga As Ga P Ga As Ga P Ga As Ga P Ga As Ga P", "substrate_atoms": 72, "positions_from_the_learned_potential_A": [[4.52, 1.57, 6.63], [2.36, 0.95, 6.81], [-0.03, 2.22, 6.81], [1.17, 1.59, 8.22], [3.54, 4.79, 8.49], [5.19, 0.29, 8.51], [3.89, 2.89, 8.48], [1.65, 4.41, 8.47], [-1.27, 5.17, 8.48], [0.03, 2.29, 9.64], [2.34, 0.91, 9.63], [0.19, 4.8, 10.35], [4.53, 1.6, 10.48], [4.67, 4.0, 11.08], [2.41, 5.61, 11.08], [3.54, 4.8, 12.45], [1.18, 1.6, 12.45], [0.89, 3.54, 12.45], [-0.52, 6.07, 12.45], [5.95, 1.3, 12.45], [3.12, 1.9, 12.45], [2.42, 5.62, 13.84], [4.65, 3.98, 13.84], [4.53, 1.6, 14.44], [0.18, 4.8, 14.44], [2.29, 0.78, 15.03], [0.06, 2.42, 15.03], [1.18, 1.6, 16.42], [3.54, 4.8, 16.42], [5.24, 0.34, 16.42], [3.83, 2.86, 16.42], [1.6, 4.5, 16.42], [-1.23, 5.1, 16.42], [0.06, 2.42, 17.82], [2.29, 0.78, 17.82], [0.18, 4.8, 18.41], [4.53, 1.6, 18.41], [4.65, 3.98, 19.01], [2.42, 5.62, 19.01], [3.54, 4.8, 20.4], [1.18, 1.6, 20.4], [0.89, 3.54, 20.4], [-0.52, 6.07, 20.4], [5.95, 1.3, 20.4], [3.12, 1.9, 20.4], [2.42, 5.62, 21.79], [4.65, 3.98, 21.79], [4.53, 1.6, 22.39], [0.18, 4.8, 22.39], [2.29, 0.78, 22.99], [0.06, 2.42, 22.99], [1.18, 1.6, 24.38], [3.54, 4.8, 24.38], [5.24, 0.34, 24.38], [3.83, 2.86, 24.38], [1.6, 4.5, 24.38], [-1.23, 5.1, 24.38], [0.06, 2.42, 25.76], [2.28, 0.8, 25.8], [0.18, 4.83, 26.35], [4.51, 1.63, 26.46], [4.74, 3.97, 27.21], [2.51, 5.55, 26.93], [3.53, 4.88, 28.45], [1.19, 1.64, 28.44], [0.89, 3.54, 28.28], [-0.54, 6.11, 28.6], [5.99, 1.31, 28.32], [3.08, 1.97, 28.57], [2.33, 5.84, 29.65], [4.5, 4.25, 30.16], [0.26, 4.81, 30.28], [4.7, 1.66, 53.12], [2.59, 0.74, 53.85], [1.62, 1.46, 51.69], [6.1, 0.64, 51.55], [5.03, 1.43, 49.58], [2.72, 0.65, 49.64], [1.63, 1.47, 47.64], [6.11, 0.63, 47.64], [5.04, 1.4, 45.67], [2.74, 0.62, 45.67], [1.63, 1.47, 43.69], [6.11, 0.63, 43.69], [5.04, 1.4, 41.72], [2.74, 0.62, 41.72], [1.63, 1.47, 39.75], [6.11, 0.63, 39.75], [5.04, 1.4, 37.77], [2.74, 0.62, 37.77], [1.61, 1.45, 35.8], [6.09, 0.64, 35.8], [5.1, 1.41, 33.76], [2.8, 0.6, 33.85], [1.33, 1.56, 32.22], [5.95, 0.78, 31.67], [0.35, 4.86, 53.12], [4.95, 3.95, 53.85], [3.98, 4.67, 51.69], [1.75, 3.84, 51.55], [0.68, 4.63, 49.58], [5.08, 3.86, 49.64], [3.99, 4.67, 47.64], [1.76, 3.84, 47.64], [0.69, 4.6, 45.67], [5.1, 3.83, 45.67], [3.99, 4.67, 43.69], [1.76, 3.84, 43.69], [0.69, 4.6, 41.72], [5.1, 3.83, 41.72], [3.99, 4.67, 39.75], [1.76, 3.84, 39.75], [0.69, 4.6, 37.77], [5.1, 3.83, 37.77], [3.97, 4.66, 35.77], [1.74, 3.82, 35.84], [0.66, 4.58, 33.87], [5.06, 3.85, 33.77], [3.79, 4.86, 31.91], [1.65, 3.83, 31.9]], "relaxed_positions_A": [[4.52, 1.57, 6.63], [2.36, 0.95, 6.81], [-0.03, 2.22, 6.81], [1.17, 1.59, 8.22], [3.54, 4.79, 8.49], [5.19, 0.29, 8.51], [3.89, 2.89, 8.48], [1.65, 4.41, 8.47], [-1.27, 5.17, 8.48], [0.03, 2.29, 9.64], [2.34, 0.91, 9.63], [0.19, 4.8, 10.35], [4.53, 1.6, 10.48], [4.67, 4.0, 11.08], [2.41, 5.61, 11.08], [3.54, 4.8, 12.45], [1.18, 1.6, 12.45], [0.89, 3.54, 12.45], [-0.52, 6.07, 12.45], [5.95, 1.3, 12.45], [3.12, 1.9, 12.45], [2.42, 5.62, 13.84], [4.65, 3.98, 13.84], [4.53, 1.6, 14.44], [0.18, 4.8, 14.44], [2.29, 0.78, 15.03], [0.06, 2.42, 15.03], [1.18, 1.6, 16.42], [3.54, 4.8, 16.42], [5.24, 0.34, 16.42], [3.83, 2.86, 16.42], [1.6, 4.5, 16.42], [-1.23, 5.1, 16.42], [0.06, 2.42, 17.82], [2.29, 0.78, 17.82], [0.18, 4.8, 18.41], [4.53, 1.6, 18.41], [4.65, 3.98, 19.01], [2.42, 5.62, 19.01], [3.54, 4.8, 20.4], [1.18, 1.6, 20.4], [0.89, 3.54, 20.4], [-0.52, 6.07, 20.4], [5.95, 1.3, 20.4], [3.12, 1.9, 20.4], [2.42, 5.62, 21.79], [4.65, 3.98, 21.79], [4.53, 1.6, 22.39], [0.18, 4.8, 22.39], [2.29, 0.78, 22.99], [0.06, 2.42, 22.99], [1.18, 1.6, 24.38], [3.54, 4.8, 24.38], [5.24, 0.34, 24.38], [3.83, 2.86, 24.38], [1.6, 4.5, 24.38], [-1.23, 5.1, 24.38], [0.06, 2.42, 25.75], [2.28, 0.8, 25.78], [0.16, 4.83, 26.36], [4.5, 1.64, 26.44], [4.74, 3.99, 27.19], [2.5, 5.55, 26.88], [3.5, 4.9, 28.41], [1.19, 1.63, 28.38], [0.88, 3.54, 28.24], [-0.52, 6.1, 28.54], [5.99, 1.3, 28.27], [3.09, 1.97, 28.47], [2.25, 5.83, 29.55], [4.49, 4.28, 30.08], [0.2, 4.79, 30.3], [4.72, 1.65, 53.11], [2.61, 0.73, 53.84], [1.64, 1.45, 51.69], [6.12, 0.63, 51.54], [5.05, 1.41, 49.57], [2.74, 0.64, 49.64], [1.65, 1.45, 47.63], [6.12, 0.62, 47.63], [5.06, 1.39, 45.66], [2.76, 0.61, 45.66], [1.65, 1.45, 43.69], [6.12, 0.62, 43.68], [5.06, 1.39, 41.71], [2.76, 0.61, 41.71], [1.65, 1.45, 39.74], [6.12, 0.62, 39.74], [5.06, 1.39, 37.76], [2.76, 0.61, 37.76], [1.63, 1.44, 35.79], [6.11, 0.63, 35.78], [5.12, 1.4, 33.75], [2.82, 0.58, 33.83], [1.34, 1.54, 32.21], [5.96, 0.78, 31.63], [0.37, 4.85, 53.11], [4.97, 3.93, 53.84], [4.0, 4.65, 51.69], [1.77, 3.83, 51.54], [0.7, 4.62, 49.57], [5.1, 3.84, 49.64], [4.0, 4.66, 47.63], [1.77, 3.82, 47.63], [0.71, 4.59, 45.66], [5.12, 3.81, 45.66], [4.0, 4.66, 43.69], [1.77, 3.82, 43.68], [0.71, 4.59, 41.71], [5.12, 3.81, 41.71], [4.0, 4.66, 39.74], [1.77, 3.82, 39.74], [0.71, 4.59, 37.76], [5.12, 3.81, 37.76], [3.99, 4.65, 35.77], [1.77, 3.81, 35.82], [0.69, 4.56, 33.87], [5.08, 3.84, 33.75], [3.81, 4.85, 31.91], [1.67, 3.82, 31.87]], "largest_force_eV_per_A": 0.025}, "notes_on_the_results": {"warnings": ["AgAuF₄'s bare levels, and so the dipole, are those of its partly filled plane, and may be far from a real surface's. So may the line-up, where the crystals hardly bond.", "In r²SCAN's narrower gaps the two crystals' bands overlap, so charge that passes between them may make the offsets too small."]}, "run_times": ["structure search with the learned potential PET-MAD and D3 (120 atoms): 345 s on 16 vCPUs (AMD EPYC).", "r²SCAN+rVV10 potentials and edges of a bulk crystal in our DFT code, 2 runs (4 to 12 atoms): 5 to 7 s each on 16 vCPUs (AMD EPYC, Intel Xeon).", "HSE06 band edges of a bulk crystal in our DFT code, 2 runs (4 to 12 atoms): 6 to 8 s each on 16 vCPUs (AMD EPYC).", "r²SCAN+rVV10 relaxation of a slab in our DFT code, 5 runs (48 to 120 atoms): 59 to 711 s each on 16 vCPUs (AMD EPYC).", "r²SCAN+rVV10 single point of a slab in our DFT code, 5 runs (48 to 120 atoms): 35 to 321 s each on 16 vCPUs (AMD EPYC)."]}